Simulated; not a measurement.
{"property": "local vibrational modes of a defect", "host": "monoclinic ZrO₂", "formula": "ZrO2", "defect": "N on a site of O paired with Y on a site of Zr", "symbol": "N_O–Y_Zr", "charge": "+3", "space_group_of_the_host": "P2_1/c", "series": ["Local modes of N on a site of O paired with another defect, in monoclinic ZrO₂", "Local modes of N_O–Y_Zr in monoclinic ZrO₂, by charge", "Local modes of N_O–Y_Zr(+3) across hosts"], "method": "Every value is calculated by DFT, and not measured, in the plane-wave PAW program VASP 6.6.1, and is in the meta-GGA r²SCAN unless it's under another method's name. The cell has 72 sites, on the lattice of r²SCAN in our DFT code, with one mean-value k-point, a cutoff of 500 eV and the PAW files N_GW_new, O_GW_new, Y_sv and Zr_sv_GW. Its charge has a uniform background, and its forces no correction for that. Each run began with a rough one in PBEsol, from neutral atoms, whose mismatch in charge can set off a BRMIX warning there. The form and spin that it starts from were the lowest at this charge in HSE06, in a search of many sites, shapes and spins in our DFT code, on an earlier build, in which this charge is stable for some Fermi levels. That leaves out states whose carrier spreads into the host's bands. Such a search misses a lower form in about 4% of cases. r²SCAN relaxed that start, and moved the light atom (N#1) by ±0.02 Å along three axes. The other force constants began as the perfect supercell's in r²SCAN, with guessed springs for new bonds. Those that a local mode needs were then calculated, by further moves along it, until at least 95% of it lay along calculated moves. That analysis is by our own code. To compare methods, the screened hybrid HSE06 and the GGAs PBEsol and RPBE were each set to relax the defect in that cell, and to move it there along the highest of those modes, up to three (only the highest of a degenerate set), allowing for a small change in their shape. All keep that one lattice. Each method's own would change its values. There is no dispersion term, spin–orbit coupling, temperature or zero-point expansion of the lattice.", "lab_check": "For modes of heavier atoms, r²SCAN passed a check against 45 measured lines in semiconductors, with none in an oxide. It found no mode for one. Its harmonic values of the rest were 2.0% off on average and 9% at worst, and its changes between defects in one host were 8% off, with the right sign in 269 of the 270 that were over 3%. HSE06 was about 2% off, and PBEsol and RPBE 3 to 4% too low. Over both H and heavier atoms, 45 isotope shifts were 4.6% off. Most of the measured lines were read in abstracts, reviews and tables, and no mode in a gap of the host's bands was among them.", "known_error": "In 95 defects in oxides, nitrides and other crystals with wide gaps, a cell of about twice this size changed local modes by 0.5% on average and 2.6% at most, but for one that relaxed otherwise. A 2×2×2 k-mesh changed those of about 120 defects by 0.2% on average and 3% at most. Harder PAW files at 950 eV changed 115 defects' modes by 0.5% on average and 7% at most. Moving every atom changed three defects' by at most 0.2%. A mode near a band's edge can count as local in one cell and not in another, and one can be missed if it's weakly localised, above all in a gap, or if it lies mostly on a displaced neighbour. Under 1,000 cm⁻¹ HSE06's values, which come from its forces, are now and then rough. ", "definitions": "A local mode here lies outside the perfect crystal's phonon bands (over 1% above their top, or in a gap and 2.5% clear of them), and has at least 30% of its kinetic energy on the light atoms and their neighbours. The defect's other atoms may have modes of their own, which are given apart, and only where they were calculated and lie over 2% above the bands. The point group is that of the atoms within about 3 Å of the defect, to 0.05 Å. Modes that it makes degenerate are given as one, at their mean, since the cell's shape and its k-points can split them, and can lower the point group too. Wavenumbers are harmonic unless they're called anharmonic, and are for each element's commonest isotope. Whether a mode shows in infrared absorption or Raman scattering isn't calculated. A light atom's force constants and own wavenumbers are with every other atom held, along its three principal axes, and aren't lines of a spectrum. Its quartiles are those of the wavenumbers among which its kinetic energy along that axis is shared once all atoms move. Inside the host's bands these are rough, since they rest mostly on the perfect crystal's force constants, and are no sharp lines. A small v is a vacancy.", "structure_in_r²SCAN": {"shape": "One N lies between the sites, with 2 O at 1.35 to 1.37 Å and 2 Zr at 2.43 to 2.59 Å. One Y lies on a 7-fold site of Zr, with 6 O at 2.15 to 2.35 Å. A 3-fold site of O is empty, 2.12 Å from the N and 2.11 Å from the Y. Those two atoms are 3.56 Å apart.", "point_group": "C1", "atoms_Å": {"N#1": "0.000 0.000 0.000", "O#2": "-0.173 -0.788 1.086", "O#3": "-0.521 1.230 0.301", "Zr#4": "1.481 -0.063 -1.921", "Zr#5": "-2.254 0.188 1.267", "Y#6": "-1.578 -2.814 -1.504"}, "largest_force_left_eV/Å": 0.008}, "electrons_in_r²SCAN": {"net_spin_μB": 1, "moments_in_the_atoms'_spheres_μB": {"N#1": 0.52, "O#2": 0.15, "O#3": 0.1}, "least_gap_within_one_spin_at_the_k_point_eV": 2.77, "energies_of_other_net_spins_above_it_unrelaxed_eV": {"3 μB": 4.35}}, "top_of_the_host's_phonon_bands_in_r²SCAN": "806 cm⁻¹, from the force constants of a perfect cell of 144 sites. Those lack the long-range field of the longest longitudinal optical waves, which may lie higher, or in a gap. Without that field a gap among the optical bands can also close, and a mode in it then isn't listed.", "local_modes": [{"r²SCAN_wavenumber_cm⁻¹": 1122, "degeneracy": 1, "lies": "39% above the host's phonon bands", "shares_of_its_kinetic_energy": {"N#1": 0.61, "O#2": 0.26, "O#3": 0.13}, "moves_for_a_longest_of_1": {"N#1": "0.42 -0.10 -0.90", "O#2": "-0.11 -0.26 0.54", "O#3": "-0.18 0.35 0.20"}, "changes_of_bonds_with_those_moves": {"N#1–O#2": 1.32, "N#1–O#3": 0.87, "N#1–Zr#4": -0.99, "N#1–Zr#5": 0.82}, "isotopes_in_r²SCAN": [{"change": "¹⁵N in place of ¹⁴N at N#1", "wavenumber_cm⁻¹": 1099, "shift_cm⁻¹": -22.7}], "by_method_cm⁻¹": {"r²SCAN": 1122, "HSE06": 1195, "PBEsol": 1103, "RPBE": 1089}, "methods'_range_as_%_of_their_mean": 9.4}, {"r²SCAN_wavenumber_cm⁻¹": 934, "degeneracy": 1, "lies": "16% above the host's phonon bands", "motion": "N#1 moves to and fro between O#2 and O#3, lengthening one distance as it shortens the other: an asymmetric stretch.", "shares_of_its_kinetic_energy": {"N#1": 0.6, "O#3": 0.22, "O#2": 0.13}, "moves_for_a_longest_of_1": {"N#1": "0.25 -0.95 0.21", "O#2": "-0.01 0.31 -0.31", "O#3": "-0.18 0.52 0.12"}, "changes_of_bonds_with_those_moves": {"N#1–O#2": -1.11, "N#1–O#3": 1.46, "N#1–Zr#5": 0.19}, "isotopes_in_r²SCAN": [{"change": "¹⁵N in place of ¹⁴N at N#1", "wavenumber_cm⁻¹": 915, "shift_cm⁻¹": -18.7}], "by_method_cm⁻¹": {"r²SCAN": 934, "HSE06": 1035, "PBEsol": 943, "RPBE": 909}, "methods'_range_as_%_of_their_mean": 13.2}], "light_atoms_in_r²SCAN": [{"atom": "N#1", "neighbours_Å": {"O#2": 1.353, "O#3": 1.369, "Zr#4": 2.427, "Zr#5": 2.592}, "principal_axes": [{"axis": "-0.44 0.13 0.89", "force_constant_eV/Å²": 43.1, "own_wavenumber_cm⁻¹": 915, "quartiles_cm⁻¹": [360, 1120, 1120]}, {"axis": "-0.24 0.94 -0.26", "force_constant_eV/Å²": 29.2, "own_wavenumber_cm⁻¹": 753, "quartiles_cm⁻¹": [270, 930, 930]}, {"axis": "0.87 0.33 0.38", "force_constant_eV/Å²": 4.81, "own_wavenumber_cm⁻¹": 306, "quartiles_cm⁻¹": [240, 290, 330]}]}], "bonds_by_method_Å": {"mean from N#1 to O#2 and O#3": {"r²SCAN": 1.361, "HSE06": 1.343, "PBEsol": 1.359, "RPBE": 1.37}}, "host_crystal": {"primitive_cell_Å": ["5.1534 0.0000 -0.0098", "0.0000 5.2249 0.0000", "-0.8617 0.0000 5.2606"], "supercell_matrices": {"72 sites": [[-1, 1, 1], [-1, -1, 1], [1, 0, 2]]}}, "run_times": ["r²SCAN relaxation, force constants and local modes, in VASP, in the small cell (72 atoms): 3,907 s on 16 vCPUs (AMD EPYC).", "HSE06 relaxation and displacements, in VASP, in the small cell (72 atoms): 10,465 s on 32 vCPUs (AMD EPYC).", "PBEsol relaxation and displacements, in VASP, in the small cell (72 atoms): 1,580 s on 16 vCPUs (AMD EPYC).", "RPBE relaxation and displacements, in VASP, in the small cell (72 atoms): 1,408 s on 16 vCPUs (AMD EPYC).", "r²SCAN single point at another spin, in VASP, in the small cell (72 atoms): 298 s on 16 vCPUs (AMD EPYC)."]}